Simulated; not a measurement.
{"material": "amorphous Mg₄₈Si₃₇Ta₁₅ oxide", "family": "silicate, aluminate and oxynitride glasses", "design": {"Al": 0, "Mg": 48, "Sr": 0, "La": 0, "Y": 0, "Sc": 0, "Ta": 15, "Ti": 0, "nitrogen": 0}, "nominal_atomic_percent": {"Mg": 18.5, "Si": 14.26, "Ta": 5.78, "O": 61.46}, "method": "One small cell of this glass, which a learned potential quenched from the melt. r²SCAN in the DFT code relaxed the atoms without spin, in a cell whose volume the potential had set, and HSE06 was run on the result. A gap lies between a cell's highest filled and lowest empty levels at Γ, so tail and defect states count. The formation energy is from the elements' crystals and O₂ and N₂ molecules, with no correction. The quench is many orders of magnitude faster than any real melt's, and the glass has no hydrogen or pores, so a deposited film may be denser or lighter. This composition may crystallise or unmix when it is really melted.", "check_against_measurements": "None of these values has been checked against measurements.", "atoms_in_the_cell": {"Mg": 15, "O": 52, "Si": 11, "Ta": 6}, "shows_crystalline_order": false, "formation_energy_ev_per_atom": -2.927, "r2scan_gap_ev": 3.852, "hse06_gap_ev": 5.039, "relaxation": {"converged": true, "steps": 10, "energy_change_ev": -0.254, "largest_force_left_ev_per_angstrom": 0.017}, "structure_from_the_learned_potential": {"cubic_cell_side_angstrom": 10.234, "positions_angstrom": {"Mg": [[7.513, 5.529, 9.903], [0.099, 9.479, 9.18], [5.198, 9.02, 2.865], [8.377, 6.936, 7.335], [5.213, 9.029, 5.941], [1.12, 6.013, 4.147], [8.017, 0.533, 6.957], [4.429, 0.902, 8.465], [10.004, 0.487, 1.795], [1.531, 6.719, 9.466], [9.961, 9.87, 5.283], [8.455, 1.886, 9.625], [1.488, 2.283, 3.798], [0.676, 4.059, 6.377], [8.073, 4.82, 4.523]], "O": [[7.984, 2.338, 7.824], [4.051, 5.602, 2.682], [8.647, 3.672, 0.432], [4.157, 3.221, 1.882], [6.374, 8.667, 4.354], [3.428, 8.851, 1.854], [5.294, 0.838, 2.286], [4.919, 7.372, 6.786], [8.335, 10.001, 8.977], [8.179, 6.459, 1.266], [8.487, 1.07, 4.89], [9.691, 5.391, 3.229], [0.461, 5.886, 0.802], [2.397, 1.098, 8.202], [7.737, 6.524, 5.385], [6.563, 1.22, 10.19], [1.463, 2.249, 5.764], [6.009, 9.96, 7.619], [4.134, 4.808, 7.145], [3.257, 6.114, 5.069], [7.22, 7.444, 8.948], [2.442, 6.824, 7.487], [2.029, 4.25, 3.859], [9.82, 8.905, 0.973], [8.389, 8.858, 6.099], [3.418, 6.74, 0.198], [1.277, 8.495, 5.553], [1.222, 3.26, 1.196], [1.275, 7.566, 2.948], [7.46, 3.3, 3.509], [8.853, 8.146, 3.567], [3.393, 1.398, 0.279], [3.798, 9.237, 4.476], [0.089, 7.632, 7.998], [0.553, 5.985, 5.997], [8.022, 0.982, 2.251], [9.861, 2.52, 2.971], [5.713, 4.988, 0.126], [0.673, 0.055, 3.562], [0.278, 1.22, 10.183], [1.915, 8.669, 9.823], [0.844, 2.976, 8.12], [8.211, 5.063, 8.112], [6.548, 4.015, 6.322], [2.786, 1.07, 2.855], [4.584, 9.137, 9.663], [2.882, 4.08, 9.769], [6.622, 9.203, 1.17], [4.503, 3.762, 4.783], [4.717, 2.215, 7.077], [9.071, 3.867, 5.932], [0.044, 0.443, 7.154]], "Si": [[3.355, 8.413, 0.245], [3.899, 1.645, 1.838], [4.972, 3.598, 6.376], [6.669, 0.583, 1.415], [7.781, 8.026, 4.806], [3.793, 6.306, 6.648], [8.377, 2.02, 3.608], [7.969, 3.79, 7.127], [3.55, 4.827, 4.027], [1.185, 1.576, 7.196], [1.06, 7.358, 6.704]], "Ta": [[4.082, 4.915, 0.815], [1.824, 2.406, 9.797], [9.908, 4.254, 1.639], [6.647, 9.152, 9.299], [2.225, 9.175, 3.502], [9.617, 7.354, 1.951]]}}, "structure_relaxed_by_dft": {"cubic_cell_side_angstrom": 10.234, "positions_angstrom": {"Mg": [[7.48, 5.547, 9.885], [0.116, 9.492, 9.169], [5.251, 8.997, 2.834], [8.367, 6.898, 7.292], [5.186, 9.043, 5.927], [1.071, 6.074, 4.2], [8.056, 0.541, 6.945], [4.474, 0.919, 8.473], [10.011, 0.485, 1.822], [1.488, 6.75, 9.507], [10.002, 9.808, 5.299], [8.462, 1.922, 9.636], [1.512, 2.244, 3.817], [0.648, 4.018, 6.338], [8.003, 4.812, 4.527]], "O": [[8.006, 2.339, 7.826], [4.009, 5.577, 2.706], [8.698, 3.727, 0.483], [4.186, 3.22, 1.832], [6.386, 8.713, 4.365], [3.498, 8.873, 1.778], [5.301, 0.836, 2.265], [4.85, 7.431, 6.799], [8.357, 10.0, 9.011], [8.095, 6.602, 1.202], [8.549, 1.051, 4.891], [9.636, 5.43, 3.198], [0.418, 5.907, 0.83], [2.427, 1.098, 8.206], [7.695, 6.532, 5.359], [6.585, 1.296, 10.187], [1.455, 2.213, 5.767], [6.053, 9.98, 7.589], [4.184, 4.831, 7.17], [3.199, 6.103, 5.117], [7.176, 7.457, 8.87], [2.403, 6.752, 7.556], [1.968, 4.262, 3.88], [9.865, 8.899, 0.998], [8.403, 8.836, 6.118], [3.415, 6.752, 0.194], [1.222, 8.439, 5.653], [1.287, 3.288, 1.204], [1.337, 7.578, 2.961], [7.474, 3.284, 3.498], [8.871, 8.154, 3.584], [3.405, 1.378, 0.25], [3.759, 9.188, 4.444], [0.054, 7.58, 8.074], [0.489, 5.948, 6.048], [8.025, 0.972, 2.253], [9.898, 2.477, 2.973], [5.69, 5.006, 0.18], [0.734, 0.029, 3.588], [0.283, 1.243, 10.226], [1.926, 8.698, 9.791], [0.853, 2.943, 8.123], [8.184, 5.045, 8.111], [6.548, 4.003, 6.29], [2.794, 1.082, 2.805], [4.597, 9.155, 9.596], [2.916, 4.033, 9.749], [6.62, 9.228, 1.129], [4.441, 3.766, 4.811], [4.71, 2.221, 7.074], [9.04, 3.847, 5.909], [0.072, 0.406, 7.197]], "Si": [[3.381, 8.427, 0.165], [3.926, 1.652, 1.804], [4.964, 3.607, 6.384], [6.677, 0.612, 1.386], [7.786, 8.042, 4.817], [3.769, 6.317, 6.684], [8.394, 2.016, 3.616], [7.958, 3.779, 7.113], [3.492, 4.84, 4.068], [1.209, 1.543, 7.2], [1.024, 7.3, 6.776]], "Ta": [[4.054, 4.929, 0.836], [1.849, 2.39, 9.77], [9.975, 4.222, 1.685], [6.675, 9.158, 9.244], [2.283, 9.179, 3.358], [9.555, 7.338, 1.952]]}}, "run_times": ["a learned potential's quench at 7 K/ps in LAMMPS, 4 melts to a run, 4 runs (399 to 403 atoms): 4,121 to 4,213 s each on 4 vCPUs (AMD EPYC).", "a learned potential's quench of 6 small cells in LAMMPS (80 atoms): 203 s on 4 vCPUs (AMD EPYC).", "r²SCAN relaxation, 6 runs (77 to 84 atoms): 22 to 81 s each on 16 vCPUs (AMD EPYC, Intel Xeon).", "r²SCAN single point, 6 runs (77 to 84 atoms): 6 to 21 s each on 16 vCPUs (AMD EPYC, Intel Xeon).", "HSE06 single point, 6 runs (77 to 84 atoms): 12 to 44 s each on 16 vCPUs (AMD EPYC, Intel Xeon)."]}